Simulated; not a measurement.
{"series": "Paramagnetic Co on a cation's site, where that cation's formal charge and the defect's charge add to +6, with S = 5/2", "what_changes": "the host or the site, and with them perhaps the atom that holds the spin", "about": "These values are gathered from the members' own records, and the series may have further members that aren't given here. A pair of members is compared in the methods that have both. The methods disagree on it if two put it in opposite orders, each by more than any stated margin, and it's otherwise too close to tell if one is within that margin. Signs are counted likewise. A percentage is null where the mean size is within the margin. Agreement between methods doesn't show that they're right.", "quantities": [{"quantity": "the isotropic hyperfine coupling of ⁵⁹Co, in MHz", "methods_and_checks": ["These are calculated by DFT in VASP, in HSE06, a dielectric-dependent PBE0, r²SCAN and PBEsol, all at HSE06's static structure, with no spin–orbit coupling. Even in the hybrids, a small isotropic part can be off by tens of per cent or more for that reason, as each record's tests on radicals show. Each cell has one k-point. For the same spin density a coupling goes as 1/S. Against measured couplings, HSE06's median error in size was 7% for nuclei other than transition-metal guests' own, which passed our check, and 39% for those, which missed it: d³ and d⁵ ions were too small, and the d⁷ and d⁸ ions of Co, Ni and Cu too large."], "members": [{"member": "Co_La(+3) in hexagonal La₂O₃", "note": "perhaps not the lowest state", "HSE06": -151.0, "DD-PBE0": -147.0, "PBEsol": -91.1}, {"member": "Co_Y(+3) in bixbyite Y₂O₃", "note": "on site 2 of Y's 2 kinds (6 O at a mean 2.28 Å in the crystal); perhaps not the lowest state", "HSE06": -167.0, "DD-PBE0": -172.0, "PBEsol": -110.0}, {"member": "Co_Zr(+2) in monoclinic ZrO₂", "note": "another state is close; a small coupling of Zr is rough; perhaps not the lowest state. In PBEsol its spin has another shape than in HSE06, and is probably another state's.", "HSE06": -52.5, "DD-PBE0": -52.4, "PBEsol": -56.7}]}, {"quantity": "the net spin in the space that is nearer to the guest than to any other atom, in electrons", "methods_and_checks": ["These are calculated by DFT in VASP, in HSE06, a dielectric-dependent PBE0, r²SCAN and PBEsol, all at HSE06's static structure, with no spin–orbit coupling. Even in the hybrids, a small isotropic part can be off by tens of per cent or more for that reason, as each record's tests on radicals show. Each cell has one k-point. For the same spin density a coupling goes as 1/S. Against measured couplings, HSE06's median error in size was 7% for nuclei other than transition-metal guests' own, which passed our check, and 39% for those, which missed it: d³ and d⁵ ions were too small, and the d⁷ and d⁸ ions of Co, Ni and Cu too large."], "members": [{"member": "Co_La(+3) in hexagonal La₂O₃", "note": "perhaps not the lowest state", "HSE06": 3.254, "DD-PBE0": 3.235, "r²SCAN": 3.143, "PBEsol": 2.921}, {"member": "Co_Y(+3) in bixbyite Y₂O₃", "note": "on site 2 of Y's 2 kinds (6 O at a mean 2.28 Å in the crystal); perhaps not the lowest state", "HSE06": 3.289, "DD-PBE0": 3.305, "r²SCAN": 3.186, "PBEsol": 2.983}, {"member": "Co_Zr(+2) in monoclinic ZrO₂", "note": "another state is close; a small coupling of Zr is rough; perhaps not the lowest state", "HSE06": 2.567, "DD-PBE0": 2.481, "r²SCAN": 2.344, "PBEsol": 2.25}], "agreement": {"margin": 0.02, "all methods": {"on_each_member's_sign": {"agree": 3, "disagree": 0}, "on_each_pair's_order": {"agree": 3, "disagree": 0}}, "DD-PBE0 against HSE06": {"on_each_member's_sign": {"agree": 3, "disagree": 0}, "on_each_pair's_order": {"agree": 3, "disagree": 0}, "mean_difference": -0.0297, "mean_absolute_difference_as_percent_of_the_mean_size": 1.3, "mean_absolute_difference_in_changes_between_members_as_percent_of_their_mean_size": 14.1}, "r²SCAN against HSE06": {"on_each_member's_sign": {"agree": 3, "disagree": 0}, "on_each_pair's_order": {"agree": 3, "disagree": 0}, "mean_difference": -0.146, "mean_absolute_difference_as_percent_of_the_mean_size": 4.8, "mean_absolute_difference_in_changes_between_members_as_percent_of_their_mean_size": 16.6}, "PBEsol against HSE06": {"on_each_member's_sign": {"agree": 3, "disagree": 0}, "on_each_pair's_order": {"agree": 3, "disagree": 0}, "mean_difference": -0.319, "mean_absolute_difference_as_percent_of_the_mean_size": 10.5, "mean_absolute_difference_in_changes_between_members_as_percent_of_their_mean_size": 3.7}}}]}